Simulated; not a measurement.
{"formula": "Ca4Cu5Ge3", "space_group": "Cm", "property": "orbital make-up of the electronic states", "method": {"name": "r²SCAN, with Löwdin's projections of the states", "program": "our DFT code", "known_error": "In our tests on 61 crystals, our DFT code and VASP agreed within 0.05 eV on a centre and 1 point on a share nine times in ten, but another choice of orbitals often changes a share by 10 to 60% of itself, and typically moves a centre by 0.1 eV, or by 0.3 for an early metal's d and 0.7 for a metal's p."}, "notes": ["Our DFT code projects the states on free atoms' orbitals, made orthogonal by Löwdin's method, and our own script averages over energy, so counts and shares are approximate.", "A shell's centre is the mean energy of the middle 80% of its filled states, over all its element's atoms, and its marks are the means around their 10% and 90% points. Its count includes its share of the bonds, so a formally empty shell has one too.", "Energies are from the Fermi level, and states are counted down to −12 eV, or −17 for Ge 4s and Ge 4p. A shell may have gaps between its marks, so its centre is a mean and needn't be a level. Weight in a distant band can pull a mark far out, and the centre too.", "Densities of states are of both spins, and are converged to about 5%, except beside narrow peaks and in dips. Those at the Fermi level are averaged over about 0.1 eV, so beside a steep edge they take in its tail.", "The rest of the states lies in shells that aren't named, such as most elements' outer s, or in no orbital, as between the atoms. Most metals' empty p shells aren't projected on, so their neighbours' counts and shares take in part of that weight.", "The empty d shell of Ca is projected on for the shares, and not for the counts.", "The d shell of Ca is wide enough to take in part of the neighbours' states, so its weight at the Fermi level can be too high."], "structure": {"cell": {"a": 10.275, "b": 4.341, "c": 10.146, "beta": 92.51}, "sites": [["Ca", "2a", 0, 0, 0], ["Ca", "2a", 0.202, 0, 0.2873], ["Ca", "2a", 0.497, 0, 0.4903], ["Ca", "2a", 0.7007, 0, 0.7917], ["Cu", "2a", 0.2033, 0, 0.5831], ["Cu", "2a", 0.4083, 0, 0.7901], ["Cu", "2a", 0.4837, 0, 0.1883], ["Cu", "2a", 0.7178, 0, 0.0884], ["Cu", "2a", 0.9058, 0, 0.283], ["Ge", "2a", 0.2956, 0, 0.0055], ["Ge", "2a", 0.7949, 0, 0.5058], ["Ge", "2a", 0.9858, 0, 0.6965]], "relaxed_in": "r²SCAN", "starting_structure": "a guess, made by putting other elements into another crystal's structure, and relaxing or resizing it with learned potentials"}, "values": {"filled_shells": {"Cu 3d": {"electrons_per_atom": 9.8, "centre_eV": -3.12, "lower_mark_eV": -3.8, "upper_mark_eV": -2.3}, "Ge 4s": {"electrons_per_atom": 1.6, "centre_eV": -8.68, "lower_mark_eV": -10.2, "upper_mark_eV": -3.6}, "Ge 4p": {"electrons_per_atom": 3.8, "centre_eV": -2.71, "lower_mark_eV": -5.0, "upper_mark_eV": -0.7}}, "states_at_the_fermi_level_per_eV_per_atom": 0.25, "mean_states_per_eV_per_atom_in_ranges_from_the_fermi_level": {"−1.5 to 0 eV": 0.39, "−0.3 to 0 eV": 0.19, "0 to 0.3 eV": 0.35, "0 to 1.5 eV": 0.4}, "shares_at_the_fermi_level_percent": {"Ca 3d": 34, "Ge 4p": 25, "Cu 3d": 9, "Ge 4s": 2, "the rest": 31}, "states_at_the_fermi_level_per_eV_per_atom_of_its_element": {"Ca 3d": 0.25, "Cu 3d": 0.053, "Ge 4s": 0.016, "Ge 4p": 0.25}}, "ground_state": {"method": "r²SCAN", "program": "our DFT code", "energy_above_hull_meV_per_atom": 46, "magnetic_order": "none"}, "notes_on_the_results": {"notes": ["Within 1.5 eV of the Fermi level the density of states, per eV and atom and averaged over about 0.1 eV, is highest (0.54) at +0.90 eV. Within 1.5 eV of the Fermi level it is lowest (0.19) at −0.15 eV."]}, "run_times": {"this_property": ["Our DFT code, r²SCAN single point with density of states, 2 runs (12 atoms, 324 k-points, 2,023-point k-mesh for the density of states): 2.2 to 2.3 min each on 16 vCPUs (AMD EPYC).", "Of these, the runs added for the analysis of the shells (methods run: r²SCAN) used 37 vCPU-minutes.", "Of these, the runs added for the analysis of the Fermi level (methods run: r²SCAN) used 36 vCPU-minutes.", "A calculation may also rest on runs that weren't added for it."]}}